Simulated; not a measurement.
{"formula": "Lu2Rh3Cd", "space_group": "P-3m1", "property": "plasma frequency and Fermi velocity", "method": {"name": "r²SCAN", "program": "The DFT code and BoltzTraP2 26.3.1", "known_error": "In our tests on 28 metals, its plasma frequencies missed the measured ones by 13% in the median and were mostly too high, most of all in the magnets Fe and FeSn, at 1.7 and 2.6 times the measured."}, "notes": ["BoltzTraP2 interpolated the bands from 606 irreducible k-points. The sums over the Fermi surface are at 300 K, without spin–orbit coupling. The plasma frequency is Drude's, unscreened. All electrons are taken to have one mean free path λ, which isn't calculated. Correlations that make electrons heavier are left out."], "structure": {"cell": {"a": 4.656, "c": 5.614}, "sites": [["Lu", "2d", "1/3", "2/3", 0.1848], ["Rh", "1a", 0, 0, 0], ["Rh", "2d", "1/3", "2/3", 0.68], ["Cd", "1b", 0, 0, 0.5]], "relaxed_in": "r²SCAN", "starting_structure": "a guess, made by putting other elements into another crystal's structure, and relaxing or resizing it with learned potentials"}, "values": {"plasma_frequency_eV": 4.51, "rms_fermi_velocity_1e5_m_per_s": 8.37, "resistivity_times_mean_free_path_1e-16_ohm_m2": 20.5, "lowest_plasma_frequency_eV": 4.26, "highest_plasma_frequency_eV": 4.62, "resistivity_times_mean_free_path_along_best_axis_1e-16_ohm_m2": 19.7, "resistivity_times_mean_free_path_along_worst_axis_1e-16_ohm_m2": 22.4}, "ground_state": {"method": "r²SCAN", "program": "dft", "energy_above_hull_meV_per_atom": 0, "magnetic_order": "none"}, "notes_on_the_results": {"notes": ["The plasma frequency is 4.62 eV in the ab plane and 4.26 along c, with a root mean square of 4.51. On their own k-mesh, these sums have 0.19 states per eV and atom at the Fermi level.", "The resistivity times λ is 19.7 × 10⁻¹⁶ Ω m² in the ab plane and 22.4 along c, with a harmonic mean of 20.5."]}, "run_times": {"this_property": ["r²SCAN single point with band energies, 2 runs (6 atoms, 525 k-points): 9 s (bands at 102 k-points) and 12 s (bands at 231 k-points) on 4 vCPUs (AMD EPYC).", "r²SCAN single point with band energies, 3 runs (6 atoms, 525 k-points): from 7 s to 13 s (both of those: bands at 320 k-points) on 16 vCPUs (Intel Xeon), summing to 28 s.", "BoltzTraP2, band interpolation and Boltzmann transport, 3 runs (6 atoms, 3 bands): from 7 s (102 irreducible k-points) to 9 s (606 irreducible k-points) on 4 vCPUs (Intel Xeon), summing to 24 s.", "Together these used 10 vCPU-minutes."]}}